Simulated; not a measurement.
{"formula": "CdInSbSe", "space_group": "R3m", "property": "Pockels effect", "method": {"name": "r²SCAN perturbation theory for χ⁽²⁾, the Raman tensors and the Born charges, and r²SCAN+rVV10 finite displacements for the vibrations at Γ, in a clamped cell at 0 K and at low optical frequency", "program": "The DFT code, with our own scripts for combining those by Veithen, Gonze and Ghosez's formula", "known_error": "The error of these figures isn't known, since our tests against measurement counted no such run."}, "notes": ["The remaining notes are on the crystal's structure and ground state.", "With spin–orbit coupling a gap in r²SCAN+rVV10 is usually too narrow, so it needn't be nearer the real one than the gap without."], "caution": "Some of these results are doubtful; see the notes after them.", "structure": {"cell": {"a": 4.493, "c": 21.742}, "sites": [["Cd", "3a", 0, 0, 0], ["In", "3a", 0, 0, 0.506], ["Sb", "3a", 0, 0, 0.1282], ["Se", "3a", 0, 0, 0.6278]], "relaxed_in": "r²SCAN+rVV10", "starting_structure": "a guess, made by putting other elements into a structure that a learned potential had relaxed, and scaling its cell"}, "values": {"largest_r_pm_per_V": null, "largest_n3r_pm_per_V": null, "largest_n3r_over_the_permittivity_along_the_field_pm_per_V": null}, "ground_state": {"method": "r²SCAN+rVV10", "program": "dft", "energy_above_hull_meV_per_atom": 35, "magnetic_order": "none"}, "notes_on_the_results": {"notes": ["This run failed a check, so its figures are only in these notes, as calculated, and aren't given as values. In r²SCAN+rVV10 the gap is only 0.11 eV, under our limit of 0.3 eV, below which a response of third order may be far off. In r²SCAN+rVV10 the least direct gap is only 0.11 eV, under our limit of 0.7 eV, below which a response of third order depends strongly on the gap, and may not be converged. In r²SCAN+rVV10 the least direct gap is only 0.11 eV, under our limit of 0.3 eV, below which the response to a field may not be converged.", "The electrons' response keeps r²SCAN's own gap, which is about 0.1 eV on its k-mesh, though a mesh can miss the band edges. The cell is clamped, as above its acoustic resonances, so the part that a piezoelectric strain adds is left out.", "r in pm/V, with its electrons' and its ions' parts in brackets, and x along a and z along c: r₅₁ = −19.5 (−18.5, −0.99), r₁₃ = −15.1 (−15.0, −0.08), r₃₃ = −11.2 (−12.8, +1.68), r₂₂ = +1.56 (+6.23, −4.67), and symmetry gives the rest.", "The largest coefficient for any polarisation of the light and direction of the field is 24.2 pm/V, for light polarised at θ = 48° from z and φ = 30° from x, and a field at θ = 57° from z and φ = 30° from x. The clamped permittivity along that field is 14.4.", "Of that coefficient, taken as positive, the electrons give +25.9 pm/V and the ions −1.72. The ions' largest parts come from the vibrations at 122 cm⁻¹ (−2.76 pm/V, with its kinetic energy 48% on Cd, 27% on In and 21% on Se), 187 cm⁻¹ (+1.81 pm/V, with 58% on Se and 42% on In) and 191 cm⁻¹ (−1.51 pm/V, with 51% on In and 49% on Sb).", "The electrons' refractive index n at low frequency is 3.435 for light polarised across c and 3.094 along it. A field E changes the refractive index n by −n³rE/2.", "The product n³r reaches 861 pm/V, for about the same light and field as r.", "The ratio of n³r to the clamped permittivity along the field reaches 60.8 pm/V, for light polarised at θ = 56° from z and φ = 30° from x, and a field at θ = 45° from z and φ = 30° from x. There n is 3.318, the clamped permittivity is 14.0, and r is 23.3 pm/V, of which the electrons give +25.2 pm/V and the ions −1.96. The ions' largest parts come from the vibrations at 122 cm⁻¹ (−4.14 pm/V, with its kinetic energy 48% on Cd, 27% on In and 21% on Se) and 187 cm⁻¹ (+2.83 pm/V, with 58% on Se and 42% on In).", "Spin–orbit coupling, which this response leaves out, closes the crystal's calculated gap, and if it closes the real one these values don't hold.", "The remaining notes are on the crystal's structure and ground state.", "In r²SCAN+rVV10, a gap as narrow as this crystal's is often half the real one, or less."]}, "run_times": {"this_property": ["r²SCAN DFPT Raman tensors and χ⁽²⁾ with their ground state (4 atoms, 5×5×5 k-mesh, 16×16×16 k-mesh for the density and further k-points of its own for the field's response): 10 min on 16 vCPUs (AMD EPYC).", "r²SCAN+rVV10 finite-difference Γ-point phonons with their ground state (4 atoms, 338 k-points): 26 s on 16 vCPUs (AMD EPYC).", "r²SCAN DFPT permittivity and Born charges with their ground state (4 atoms, 338 k-points, 8,000-point k-mesh for the density and further k-points of its own for the field's response): 90 s on 16 vCPUs (AMD EPYC).", "Together these used 3.2 vCPU-hours."]}}